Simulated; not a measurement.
{"property": "nucleation of a metal on a surface: a small cluster, flat against heaped", "metal": "In", "atoms": 5, "substrate": "Ag(111)", "series": ["In clusters on Ag(111), by the number of atoms", "Clusters of 5 atoms on Ag(111), by the metal", "Clusters of 5 In atoms, by the substrate"], "slab": "The slab was cut from the bulk crystal, and its lowest 32 atoms are held. Its cell has 64 atoms.", "method": "Plane-wave PAW DFT, with a dipole correction, a 3×3 k-mesh and 0.15 eV of Gaussian smearing, from which the energies are extrapolated to none. r²SCAN+rVV10 (cutoff 450 eV) chose the structures. RPBE (420 eV) and PBEsol (420 eV) relaxed those again wherever they give a value, with no wider search. Each of these has its own lattice constant. In the DFT code each final energy had a search for lower electronic states with collinear spins, which doesn't try every magnetic order. There is no spin–orbit, zero-point or thermal term, and no vibrations were calculated. The free atom is in each method's lowest state, which needn't be the real atom's.", "search": "The learned potentials PET-MAD-S v1.6.0 and PET-OMat-S v1.0.0 (with D3) relaxed 200 random, grown and altered starts, and any that split or came within 4.3 Å of its periodic image was dropped. r²SCAN+rVV10 at 450 eV on a 2×2 k-mesh shifted off Γ began to relax 17 of their low structures, and went on with 6, of which 4 had the full settings. A potential also chose some of the relaxations' steps, but every structure here ends on DFT's own forces (at most 0.06 eV/Å, or 0.08 in the other relaxed methods).", "definitions": "A cluster is heaped if an atom sits on top of others, or stands over 1.2 Å above one and clearly further from the slab, so an upright one counts. Any other is called flat, and can be tilted, puckered or even three-dimensional. Either may be a saddle. One under which a bond of the slab has parted counts apart, as reacted. Reactions, alloying and defects weren't searched for. But for their difference, the energies are of the lower of flat and heaped, and a positive binding is a gain.", "known_errors": "This method missed our own marks against measurements. In r²SCAN+rVV10, dimers' binding on metals had a median error of 47% (0.09 eV; always guessing the measured median gives 34%), too strong in 6 of 14, with the right sign in 10 of 11 changes over 0.1 eV. Lone atoms' binding, nearly all on metals, had a median error of 26% (0.53 eV; always guessing the measured median gives 15%), too strong in 21 of 26, with the right sign in 48 of 62 changes over 0.1 eV. Whether the flat cluster of six is the lower gave the observed wetting in 50 of 59 pairs, and wrongly said 'wets' in 9 and 'does not wet' in 0, while guessing that metals alone are wetted gets 50. No nitride, silica or passivated face was among these. A search of twice the effort from another seed, on 25 random pairs of this sort, ended over 0.1 eV lower for 8 of 129 structures and as much higher for 1 (by at most 1.2 eV, or 11% of that one's binding against free atoms). It found 6 forms that the first hadn't, and missed 3. With a denser mesh (and a metal one layer thicker) or a wider sheet, the binding per atom of 12 clusters of four against free atoms moved by at most 0.09 eV (2%). Heaped less flat moved by at most 0.11 eV (10% of its mean size), but for one case whose new search missed the lowest heap, by 2.0 eV.", "doubts": ["Some of these results are doubtful; see the notes after them."], "energies_eV": {"heaped less flat, for the whole cluster (positive if flat is lower)": {"r²SCAN+rVV10": 0.61, "RPBE": 0.32, "PBEsol": 0.56}, "binding per atom, against lone adatoms": {"r²SCAN+rVV10": 0.33, "RPBE": 0.22, "PBEsol": 0.28}, "binding of the last atom, against a lone adatom": {"r²SCAN+rVV10": 0.56, "RPBE": 0.38, "PBEsol": 0.49}, "binding per atom, against free atoms": {"r²SCAN+rVV10": 2.74, "RPBE": 1.93, "PBEsol": 2.8}, "binding against two clusters, of 3 and 2 atoms": {"r²SCAN+rVV10": 0.78, "RPBE": 0.56, "PBEsol": 0.69}}, "agreement_on_the_sign": {"heaped less flat, for the whole cluster (positive if flat is lower)": "all 3 methods agree", "binding per atom, against lone adatoms": "all 3 methods agree"}, "structures_in_r²SCAN+rVV10": {"surface_cell_ang": [[11.53, 0.0], [5.77, 9.99]], "flat": {"shape": "planar", "raised_atoms": 0, "distances_between_neighbours_ang": [3.0, 3.04, 3.04, 3.07, 3.08, 3.29, 3.29], "each_atom's_nearest_in_the_slab_ang": ["Ag 2.80, Ag 2.91, Ag 2.97", "Ag 2.87, Ag 2.88, Ag 3.07", "Ag 2.80, Ag 2.92, Ag 2.97", "Ag 2.81, Ag 2.93, Ag 3.03", "Ag 2.82, Ag 2.93, Ag 3.03"], "heights_over_the_clean_slab's_highest_atom_but_H_ang": [2.33, 2.36, 2.33, 2.35, 2.35], "largest_move_of_a_slab_atom_but_H_ang": 0.08, "bader_charge_e": 0.92, "atoms'_Hirshfeld_moments_muB": [0.0, 0.0, 0.0, 0.0, 0.0], "moment_of_the_cell_muB": 0.0, "work_function_eV": 4.25, "binding_within_the_cluster_lifted_off_and_frozen_eV": 6.78, "binding_of_that_frozen_cluster_to_the_slab_eV": 6.93, "distance_to_its_periodic_image_ang": 5.5, "atoms_from_its_middle_ang": ["In 0.64 3.13 -0.02", "In -1.11 0.64 0.02", "In -2.40 -2.11 -0.01", "In 2.18 0.47 0.01", "In 0.68 -2.12 0.01"], "nearest_slab_atoms_ang": ["Ag 0.57 4.70 -2.33", "Ag -3.79 -2.84 -2.33", "Ag 3.48 -0.35 -2.35", "Ag 2.05 -2.84 -2.35", "Ag -0.91 2.21 -2.38", "Ag -2.37 -0.32 -2.38", "Ag 2.06 2.17 -2.37", "Ag -0.86 -2.87 -2.37", "Ag 0.52 -0.30 -2.41"]}, "heaped": {"shape": "three-dimensional", "raised_atoms": 1, "distances_between_neighbours_ang": [3.1, 3.11, 3.14, 3.15, 3.15, 3.16, 3.18, 3.19], "each_atom's_nearest_in_the_slab_ang": ["Ag 2.81, Ag 2.87, Ag 2.94", "Ag 2.82, Ag 2.87, Ag 2.94", "Ag 2.81, Ag 2.87, Ag 2.95", "Ag 4.82", "Ag 2.81, Ag 2.87, Ag 2.94"], "heights_over_the_clean_slab's_highest_atom_but_H_ang": [2.31, 2.32, 2.32, 4.54, 2.31], "largest_move_of_a_slab_atom_but_H_ang": 0.08, "bader_charge_e": 0.85, "atoms'_Hirshfeld_moments_muB": [0.0, 0.0, 0.0, 0.0, 0.0], "moment_of_the_cell_muB": 0.0, "work_function_eV": 4.21, "binding_within_the_cluster_lifted_off_and_frozen_eV": 6.83, "binding_of_that_frozen_cluster_to_the_slab_eV": 6.28, "distance_to_its_periodic_image_ang": 7.3, "atoms_from_its_middle_ang": ["In 0.60 2.15 -0.45", "In -2.15 0.54 -0.44", "In -0.59 -2.15 -0.44", "In 0.00 0.01 1.78", "In 2.15 -0.55 -0.45"], "nearest_slab_atoms_ang": ["Ag -0.74 -3.77 -2.72", "Ag 0.71 3.78 -2.73", "Ag 3.63 -1.26 -2.73", "Ag -3.64 1.25 -2.73", "Ag 0.70 -1.23 -2.83", "Ag -0.71 1.23 -2.83", "Ag 2.22 1.28 -2.75", "Ag -2.23 -1.29 -2.75"]}}, "lone_adatom": {"binding_against_the_free_atom_eV": {"r²SCAN+rVV10": 2.41, "RPBE": 1.71, "PBEsol": 2.51}, "in_r²SCAN+rVV10": {"each_atom's_nearest_in_the_slab_ang": ["Ag 2.86, Ag 2.86, Ag 2.87"], "heights_over_the_clean_slab's_highest_atom_but_H_ang": [2.29], "largest_move_of_a_slab_atom_but_H_ang": 0.04, "bader_charge_e": 0.4, "atoms'_Hirshfeld_moments_muB": [0.0], "moment_of_the_cell_muB": 0.0, "work_function_eV": 4.24}}, "free_atom's_unpaired_electrons": {"r²SCAN+rVV10": 1.0, "RPBE": 1.0, "PBEsol": 1.0}, "clean_slab_in_r²SCAN+rVV10": {"work_function_eV": 4.53}, "other_runs": "Those of the lone adatom, the clean slab and the other references are in this pair's record of two atoms, and each smaller cluster's in its own.", "notes_on_the_results": {"doubts": ["With 4 and 5 In a learned potential gave a lower structure that came too near its periodic image, such as an endless chain, so a larger cell may hold a lower and longer shape."]}, "run_times": ["search for a cluster's structures on the learned potential PET-MAD-S v1.6.0 (69 atoms): 501 s on 8 vCPUs (AMD EPYC).", "search for a cluster's structures on the learned potential PET-OMat-S v1.0.0 (69 atoms): 172 s on 8 vCPUs (Intel Xeon).", "r²SCAN+rVV10 points of a first look at a cluster (first steps chosen on PET-MAD-S v1.6.0, corrected to them), in the DFT code, 8 runs (69 atoms): 17 to 30 s each on one H100.", "r²SCAN+rVV10 points of a first look at a cluster (first steps chosen on PET-OMat-S v1.0.0, corrected to them), in the DFT code, 9 runs (69 atoms): 16 to 24 s each on one H100.", "r²SCAN+rVV10 points that relax a cluster (first steps chosen on PET-OMat-S v1.0.0, corrected to them), in the DFT code (69 atoms): 38 s on one H100.", "r²SCAN+rVV10 points that relax a cluster, with the search for lower states (first steps chosen on PET-MAD-S v1.6.0, corrected to them), in the DFT code (69 atoms): 50 s on one H100.", "r²SCAN+rVV10 points that relax a cluster, with the search for lower states (first steps chosen on PET-OMat-S v1.0.0, corrected to them), in the DFT code, 3 runs (69 atoms): 40 to 62 s each on one H100.", "RPBE points that relax a cluster, with the search for lower states (first steps chosen on PET-MAD-S v1.6.0, corrected to them), in the DFT code (69 atoms): 33 s on one H100.", "PBEsol points that relax a cluster, with the search for lower states (first steps chosen on PET-MAD-S v1.6.0, corrected to them), in the DFT code (69 atoms): 23 s on one H100.", "r²SCAN+rVV10 single points of a cluster lifted off its slab, with the search for lower states, in the DFT code, 2 runs (5 atoms): 11 to 12 s each on one H100.", "RPBE points that relax a cluster, with the search for lower states (first steps chosen on PET-OMat-S v1.0.0, corrected to them), in the DFT code (69 atoms): 44 s on one H100.", "PBEsol points that relax a cluster, with the search for lower states (first steps chosen on PET-OMat-S v1.0.0, corrected to them), in the DFT code (69 atoms): 31 s on one H100."]}